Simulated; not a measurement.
{"formula": "CaAg3In3", "space_group": "Pmmn", "property": "Bader charges", "method": {"name": "r²SCAN, with Bader's analysis of the density", "program": "our DFT code", "known_error": "In our tests on over 100 crystals, our DFT code's and VASP's mean charges of an element differed by 0.01 e in the median, and by about 0.3 e at most, in perchlorates, where our DFT code's match a calculation with all the electrons."}, "notes": ["Sites are numbered by element in the order of the structure's list, and are given only where an element's atoms differ by 0.05 e or more.", "A Bader charge is not an oxidation state: in a salt it's usually smaller, and in an alloy it also counts how the atoms share the space.", "Our own script averages the atoms' charges, and gives any maximum of the density on a bond between two like atoms of a non-metal or metalloid to those atoms.", "Electrons between the atoms, as in an electride, count as an atom's unless the density has a maximum there."], "values": {"mean_charges_e": {"Ca": 1.45, "Ag": -0.58, "In": 0.1}, "charges_of_unlike_sites_e": {"Ag1": -0.68, "Ag2": -0.54, "In1": 0.32, "In2": -0.01}, "mean_basin_volumes_Å3": {"Ca": 16.3, "Ag": 24.1, "In": 24.3}}, "structure": {"origin_choice": 2, "cell": {"a": 4.611, "b": 7.666, "c": 9.134}, "sites": [["Ca", "2a", 0.25, 0.25, 0.2437], ["Ag", "2b", 0.25, 0.75, 0.4539], ["Ag", "4e", 0.25, 0.0294, 0.9193], ["In", "2b", 0.25, 0.75, 0.1326], ["In", "4e", 0.25, 0.0519, 0.6196]], "relaxed_in": "r²SCAN", "starting_structure": "a guess, made by putting other elements into a structure that a learned potential had relaxed, and scaling its cell"}, "ground_state": {"method": "r²SCAN", "program": "our DFT code", "energy_above_hull_meV_per_atom": 48, "magnetic_order": "none"}, "run_times": {"this_property": ["Our DFT code, r²SCAN single point with Bader charges (14 atoms, 280 k-points): 22 s on 16 vCPUs (Intel Xeon)."]}}